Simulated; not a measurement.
{"series": "Local modes of B_Si–C_N in β-Si₃N₄, by charge", "what_changes": "the charge", "about": "These values are gathered from the members' own records, and the series may have further members that aren't given here. A pair of members is compared in the methods that have both. The methods disagree on it if two put it in opposite orders, each by more than any stated margin, and it's otherwise too close to tell if one is within that margin. Signs are counted likewise. A percentage is null where the mean size is within the margin. Agreement between methods doesn't show that they're right.", "quantities": [{"quantity": "the harmonic wavenumber of the highest local vibrational mode of the defect's light atoms and their neighbours, in cm⁻¹", "methods_and_checks": ["Plane-wave PAW DFT in VASP, by finite displacements, in cells of 64 to 224 sites. Each method relaxes the defect itself, on one fixed lattice. A mode counts as local only outside the host's phonon bands, so a defect with none may still vibrate faster than one whose mode lies in a gap between them. Another method's value is for the mode that is highest in r²SCAN, though it may not be that method's own highest. It's r²SCAN's value times their ratio, which may be from a smaller cell or fewer k-points. A small v is a vacancy. For modes of heavier atoms, r²SCAN passed a check against 45 measured lines in semiconductors, with none in an oxide. It found no mode for one. Its harmonic values of the rest were 2.0% off on average and 9% at worst, and its changes between defects in one host were 8% off, with the right sign in 269 of the 270 that were over 3%. HSE06 was about 2% off, and PBEsol and RPBE 3 to 4% too low."], "members": [{"member": "+1", "note": "In r²SCAN it lies 4% above the host's phonon bands, but so near them that the longest longitudinal optical waves, which the cell lacks, may reach it. The light atom with the largest share is B (46%), which is nearest to N at 1.48 Å and N at 1.49 Å.", "r²SCAN": 1160.0, "HSE06": 1178.0, "PBEsol": 1158.0, "RPBE": 1161.0}, {"member": "+2", "note": "In r²SCAN it lies 16% above the host's phonon bands. The light atom with the largest share is C (56%), which is nearest to N at 1.34 Å and Si at 1.91 Å.", "r²SCAN": 1303.0, "HSE06": 1384.0, "PBEsol": 1275.0, "RPBE": 1245.0}], "agreement": {"margin": 10.0, "all methods": {"on_each_member's_sign": {"agree": 2, "disagree": 0}, "on_each_pair's_order": {"agree": 1, "disagree": 0}}, "HSE06 against r²SCAN": {"on_each_member's_sign": {"agree": 2, "disagree": 0}, "on_each_pair's_order": {"agree": 1, "disagree": 0}, "mean_difference": 49.5, "mean_absolute_difference_as_percent_of_the_mean_size": 4.0, "mean_absolute_difference_in_changes_between_members_as_percent_of_their_mean_size": 44.1}, "PBEsol against r²SCAN": {"on_each_member's_sign": {"agree": 2, "disagree": 0}, "on_each_pair's_order": {"agree": 1, "disagree": 0}, "mean_difference": -15.0, "mean_absolute_difference_as_percent_of_the_mean_size": 1.2, "mean_absolute_difference_in_changes_between_members_as_percent_of_their_mean_size": 18.2}, "RPBE against r²SCAN": {"on_each_member's_sign": {"agree": 2, "disagree": 0}, "on_each_pair's_order": {"agree": 1, "disagree": 0}, "mean_difference": -28.5, "mean_absolute_difference_as_percent_of_the_mean_size": 2.4, "mean_absolute_difference_in_changes_between_members_as_percent_of_their_mean_size": 41.3}}}]}